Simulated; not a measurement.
{"reaction": "Ga(C2H5)2(CH3) + Al(CH3)3 → Ga(C2H5)(CH3)2 + Al(C2H5)(CH3)2", "what": "Exchange of ligands in the gas: C2H5 on Ga changes places with CH3 on the Al of Al(CH3)3.", "about": "One reaction of two uncharged molecules in the gas. The first is a precursor for atomic layer or chemical vapour deposition, a fragment of one or the product of its earlier exchanges, and the other a co-reactant, etchant, by-product or radical that it may meet. Such reactions run where doses overlap, and are only analogues of those on a surface. The reaction was listed by rule, so the same pair may react faster in another way, and its molecules may never have been made. Each is taken as a monomer, though some, such as BH3 and many of Al's, dimerise. Formulas show which atoms are joined, and no multiple bonds.", "method": {"program": "PySCF 2.15.1, in Gaussian basis sets with density fitting. Elements beyond Kr have scalar-relativistic core potentials, and lighter ones no relativity.", "search": "The learned potential OrbMol-v2 searched each molecule's shapes, conformers and spins. It sought the path from random guesses with the bonds half made, and by drawing the free molecules together, and followed each saddle down on both sides. Isomers of one complex are taken to interconvert freely.", "structures": "The lowest few forms of each molecule and the lowest path's saddles were relaxed in ωB97X-D3(BJ), in def2-TZVP with def2-SVP on C and H. So were that path's intermediates, and the reactants' complex and the deepest one where the potential binds them by over 34 kJ/mol, in one whole spin. That functional also gave the harmonic vibrations (by finite differences), the dipoles, the Mayer bond orders and the Hirshfeld charges, whose free atoms are spherical, spin-restricted Hartree–Fock ones.", "energies": "Single points on those structures in def2-TZVPD, with no counterpoise correction. ωB97M-V is the main method, and each molecule has the spin that is lowest in it. Open shells are unrestricted, and so is a singlet saddle, pair's complex or molecule with a partly filled d shell, where ωB97X-D3(BJ) finds that lower. Those states were tested for stability only in that functional, from which the others start. The d⁰ molecules of Cr, Ru and Os were tested too, unless a doubt says otherwise, but are taken as open shells only where all four functionals prefer that by 8 kJ/mol or more, since exact exchange favours it. Other singlet molecules are restricted and untested. r²SCAN has no exact exchange, and usually puts barriers too low. Spin–orbit coupling is left out, but for the levels of free O, OH and halogen atoms, which are from separate first-order PBE0 runs in our DFT code.", "CCSD(T)": "On restricted Hartree–Fock orbitals with a frozen core, in def2-TZVPP, plus MP2's change on going to def2-QZVPP. It isn't extrapolated to a complete basis. Transition metals' outer s and p shells, and the d shells of Ga to Br and In to I, are correlated in these valence bases with no counterpoise correction, which overbinds their saddles and complexes (by up to 26 kJ/mol, or 39%, in a few tests in MP2).", "thermal_terms": "Ideal gases at 1 bar, of rigid rotors with unscaled harmonic vibrations, each in one conformer. The entropy of modes under about 100 cm⁻¹ is damped by Grimme's formula. All the methods share these terms.", "rates": "Transition-state theory from the free reactants over each saddle, with Eckart's tunnelling. That is in series with their meeting, as hard spheres 5 Å across, and with the products' parting, by detailed balance with such a meeting (or for a single product, with its falling apart at kT/h). They're forward rates, in the limit of high pressure, with any complex in a steady state. An error of 10 kJ/mol changes one eightfold at 300 °C. The shared entropies' error can be tenfold too, and isn't in the spread."}, "known_errors": ["Against measurements on small molecules, ωB97M-V missed three of our five marks. Its reaction enthalpies are off by 7 kJ/mol on average (8%) in 27 cases with no transition metal, which passed, and by 20 (24%) in 14 with one, which missed. Its 16 rates of abstraction are off threefold on average, which passed. Its 12 other rates are off twentyfold, and their changes between like cases by 106%, which missed. The worst are its only two of transition metals: Ti(NMe2)4 with NH3 is ten million times too slow, for no known reason, and Fe(CO)4 with H2, which changes spin, 20,000 times too fast. Its 20 activation energies are off by 7 kJ/mol (42%), which missed. In that order CCSD(T), which lacks that Ti case, is off by 6%, 16%, elevenfold, eightfold and 21%. Four more cases have no calculated rate. Nearly all the rates are of silanes and germanes, and none is of Mo, W, Ru, Rh or Ir, nor of an exchange between centres, a silylation, an addition to an oxo or a transfer of O.", "In 47 random cases with a rate, most of them small, a separate search from other random starts gave one over ten times higher in 1 (2%), by 300,000 times, and over ten times lower in 2.", "DFT refines only the potential's lowest saddle for a stage, unless that fails. "], "molecules": {"Ga(C2H5)2(CH3)": {"spin": "singlet", "reacting_bonds": ["Ga–C 1.98 Å, order 1.00"], "charges_e": ["Ga +0.51"], "dipole_D": 0.09, "symmetry_number": 1}, "Al(CH3)3": {"spin": "singlet", "reacting_bonds": ["Al–C 1.96 Å, order 1.05"], "dipole_D": 0.01, "symmetry_number": 6}, "Ga(C2H5)(CH3)2": {"spin": "singlet", "reacting_bonds": ["Ga–C 1.97 Å, order 1.05"], "charges_e": ["Ga +0.51"], "dipole_D": 0.08, "symmetry_number": 1}, "Al(C2H5)(CH3)2": {"spin": "singlet", "reacting_bonds": ["Al–C 1.96 Å, order 1.01"], "charges_e": ["Al +0.58"], "dipole_D": 0.1, "symmetry_number": 1}}, "reaction_enthalpy_at_298_K_kJ_mol": {"ωB97M-V": 2.7, "PW6B95-D3(BJ)": 2.6, "PBE0-D3(BJ)": 2.6, "r²SCAN-D4": 3.4, "CCSD(T)": 4.4, "range": "1.8 kJ/mol, of values near zero", "signs": "agree"}, "of_which_zero_point_kJ_mol": 0.3, "reaction_entropy_at_298_K_J_mol_K": 17.7, "ωB97M-V_reaction_free_energy_at_1_bar_kJ_mol": {"100 °C": -3.9, "200 °C": -5.7, "300 °C": -7.5, "400 °C": -9.4}, "paths": [{"whole_spin": "singlet", "tries": 88, "path": "The lowest found. A lower one may exist.", "stages": [{"no_barrier": "On the potential the free reactants can fall together into an intermediate with both the old and the new bonds with no barrier. ωB97X-D3(BJ) single points at 19 places on that approach, from +4 to -95 kJ/mol over those molecules in their lowest spins, show none over 4 kJ/mol, though one between two of them wouldn't show, and that functional and basis tend to bind more than ωB97M-V does."}, {"no_barrier": "On the potential the free products can fall together into an intermediate with both the old and the new bonds with no barrier. ωB97X-D3(BJ) single points at 20 places on that approach, from +5 to -99 kJ/mol over those molecules in their lowest spins, show none over 4 kJ/mol, though one between two of them wouldn't show, and that functional and basis tend to bind more than ωB97M-V does."}], "lowest_complexes_found": [{"what": "the reactants' complex", "enthalpy_over_the_free_reactants_at_298_K_kJ_mol": {"ωB97M-V": -62.7, "PW6B95-D3(BJ)": -65.8, "PBE0-D3(BJ)": -69.3, "r²SCAN-D4": -72.2, "range": "9.5 kJ/mol, 14% of their mean size", "signs": "agree"}, "entropy_at_298_K_J_mol_K": -204.5, "parting": ["Ga–C 1.98 Å, order 1.06", "Al–C 2.13 Å, order 0.59"], "forming": ["Ga–C 2.18 Å, order 0.56", "Al–C 3.69 Å, order 0.00"], "other_bonds_between_the_two": ["Ga–Al 2.55 Å, order 0.24", "C–Al 2.13 Å, order 0.57"], "charge_on_the_first_reactants_atoms_e": 0.04}, {"what": "an intermediate with both the old and the new bonds", "enthalpy_over_the_free_reactants_at_298_K_kJ_mol": {"ωB97M-V": -60.1, "PW6B95-D3(BJ)": -63.6, "PBE0-D3(BJ)": -66.4, "r²SCAN-D4": -69.3, "range": "9.2 kJ/mol, 14% of their mean size", "signs": "agree"}, "entropy_at_298_K_J_mol_K": -210.0, "parting": ["Ga–C 2.18 Å, order 0.51", "Al–C 2.12 Å, order 0.61"], "forming": ["Ga–C 2.19 Å, order 0.54", "Al–C 2.16 Å, order 0.53"], "other_bonds_between_the_two": ["Ga–Al 2.55 Å, order 0.22"], "charge_on_the_first_reactants_atoms_e": 0.05}]}], "rates": {"no_saddle": "The methods enter only by the reaction's free energy, so their agreement says nothing of the rate's error.", "°C": [100, 200, 300, 400], "log10_rate_constant_cm3_per_molecule_and_s": {"ωB97M-V": [-9.6, -9.5, -9.5, -9.4], "PW6B95-D3(BJ)": [-9.6, -9.5, -9.5, -9.4], "PBE0-D3(BJ)": [-9.6, -9.5, -9.5, -9.4], "r²SCAN-D4": [-9.6, -9.6, -9.5, -9.5], "CCSD(T)": [-9.7, -9.6, -9.5, -9.5], "range": [0.1, 0.1, 0.0, 0.1]}, "ωB97M-V_log10_chance_per_collision": [-0.1, -0.1, -0.1, -0.1], "ωB97M-V_limited_at_300_°C_by": "the reactants' meeting, so this is only a ceiling, and the need to line up can make the real rate far lower"}, "run_times": ["search over shapes, conformers and spins, with the learned potential OrbMol-v2, 4 runs (13 to 19 atoms): 26 to 43 s each on 4 vCPUs (AMD EPYC, Intel Xeon).", "ωB97X-D3(BJ) relaxations and vibrations, and single points in four functionals, in PySCF, 2 runs (16 to 19 atoms): 351 to 857 s each on 8 vCPUs (AMD EPYC, Intel Xeon).", "ωB97X-D3(BJ) relaxations and vibrations, and single points in four functionals, in PySCF, 2 runs (13 to 16 atoms): 320 to 486 s each on 4 vCPUs (AMD EPYC).", "search for a reaction's path, with the learned potential OrbMol-v2 (32 atoms): 1,721 s on 16 vCPUs (AMD EPYC).", "ωB97X-D3(BJ) single points along a path, in PySCF, 2 runs (32 atoms): 440 to 500 s each on 16 vCPUs (AMD EPYC).", "ωB97X-D3(BJ) relaxation of a complex, its vibrations, and single points in four functionals, in PySCF, 2 runs (32 atoms): 4,340 to 5,773 s each on 16 vCPUs (AMD EPYC).", "CCSD(T) in a triple-zeta basis, and MP2 in that and a quadruple-zeta one, in PySCF, 3 runs (16 to 19 atoms): 735 to 3,133 s each on 16 vCPUs (AMD EPYC).", "CCSD(T) in a triple-zeta basis, and MP2 in that and a quadruple-zeta one, in PySCF (13 atoms): 398 s on 8 vCPUs (AMD EPYC)."]}